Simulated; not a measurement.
{"material": "amorphous Si₅₂Ta₃₇La₁₁ oxynitride with 26% N", "family": "silicate, aluminate and oxynitride glasses", "design": {"Al": 0, "Mg": 0, "Sr": 0, "La": 11, "Y": 0, "Sc": 0, "Ta": 37, "Ti": 0, "nitrogen": 26}, "nominal_atomic_percent": {"Si": 18.02, "Ta": 12.82, "La": 3.81, "O": 48.35, "N": 16.99}, "method": "One small cell of this glass, which a learned potential quenched from the melt. r²SCAN in the DFT code relaxed the atoms without spin, in a cell whose volume the potential had set, and HSE06 was run on the result. A gap lies between a cell's highest filled and lowest empty levels at Γ, so tail and defect states count. The formation energy is from the elements' crystals and O₂ and N₂ molecules, with no correction. The quench is many orders of magnitude faster than any real melt's, and the glass has no hydrogen or pores, so a deposited film may be denser or lighter. This composition may crystallise, unmix or lose nitrogen when it is really melted.", "check_against_measurements": "None of these values has been checked against measurements.", "atoms_in_the_cell": {"La": 3, "N": 13, "O": 38, "Si": 14, "Ta": 10}, "shows_crystalline_order": false, "formation_energy_ev_per_atom": -2.464, "r2scan_gap_ev": 3.282, "hse06_gap_ev": 4.206, "relaxation": {"converged": true, "steps": 8, "energy_change_ev": -0.293, "largest_force_left_ev_per_angstrom": 0.058}, "structure_from_the_learned_potential": {"cubic_cell_side_angstrom": 10.38, "positions_angstrom": {"La": [[3.86, 2.17, 8.633], [5.817, 6.442, 2.859], [10.047, 2.669, 4.45]], "N": [[2.39, 6.709, 4.878], [0.472, 0.444, 8.363], [6.371, 1.65, 7.845], [1.657, 3.93, 5.224], [9.122, 7.535, 9.199], [9.323, 9.994, 2.988], [1.66, 7.506, 2.157], [4.907, 10.208, 5.506], [1.145, 8.472, 6.775], [6.333, 6.488, 9.01], [4.045, 6.225, 0.522], [4.115, 8.251, 3.235], [0.292, 5.485, 0.336]], "O": [[8.201, 5.282, 0.538], [6.117, 0.405, 2.223], [6.043, 2.769, 3.632], [10.083, 10.38, 5.472], [4.224, 4.832, 4.369], [2.234, 0.632, 5.843], [6.358, 7.571, 1.086], [3.761, 0.908, 3.589], [5.337, 4.212, 1.634], [9.152, 2.212, 7.306], [9.141, 4.695, 3.925], [7.553, 0.161, 5.715], [2.249, 8.742, 9.23], [2.816, 4.024, 0.305], [4.263, 2.418, 5.88], [9.162, 7.53, 4.774], [7.812, 6.58, 6.93], [6.769, 5.45, 4.743], [7.724, 2.661, 1.066], [9.878, 4.804, 6.489], [1.565, 9.143, 4.126], [6.789, 8.709, 3.924], [0.246, 9.464, 0.324], [5.402, 4.634, 6.965], [7.038, 8.9, 7.944], [4.794, 1.973, 0.346], [9.972, 2.668, 9.731], [1.224, 3.121, 7.768], [4.726, 8.508, 9.66], [10.255, 2.996, 2.215], [3.642, 7.697, 7.263], [2.218, 4.967, 2.783], [4.218, 10.272, 8.015], [7.426, 3.226, 5.864], [5.057, 4.183, 9.351], [9.194, 7.449, 1.564], [7.523, 4.049, 8.385], [1.832, 5.759, 7.322]], "Si": [[9.264, 6.496, 0.22], [1.174, 9.749, 5.635], [5.374, 7.189, 10.273], [2.246, 7.159, 6.549], [7.611, 2.724, 7.42], [2.51, 7.877, 3.6], [3.686, 8.793, 8.488], [7.639, 7.41, 8.313], [2.577, 5.038, 4.38], [6.155, 4.939, 8.369], [4.346, 4.545, 0.398], [3.708, 1.02, 5.207], [0.046, 2.046, 8.305], [1.088, 4.426, 6.721]], "Ta": [[9.394, 3.705, 0.778], [6.182, 10.339, 7.039], [8.618, 5.781, 5.342], [2.041, 5.801, 1.131], [6.035, 2.262, 1.72], [0.058, 8.768, 1.997], [0.437, 9.049, 8.762], [5.161, 9.788, 3.566], [5.625, 3.773, 5.205], [8.545, 9.359, 4.558]]}}, "structure_relaxed_by_dft": {"cubic_cell_side_angstrom": 10.38, "positions_angstrom": {"La": [[3.981, 2.132, 8.697], [5.764, 6.472, 2.856], [9.951, 2.697, 4.448]], "N": [[2.371, 6.708, 4.878], [0.452, 0.441, 8.361], [6.343, 1.653, 7.791], [1.632, 3.933, 5.227], [9.176, 7.556, 9.199], [9.271, 9.969, 2.988], [1.666, 7.474, 2.134], [4.892, 10.209, 5.494], [1.134, 8.47, 6.796], [6.368, 6.515, 9.009], [4.091, 6.256, 0.542], [4.083, 8.272, 3.216], [0.32, 5.468, 0.36]], "O": [[8.231, 5.292, 0.538], [6.147, 0.436, 2.265], [6.037, 2.785, 3.664], [10.045, 10.33, 5.496], [4.2, 4.832, 4.359], [2.209, 0.619, 5.802], [6.391, 7.611, 1.092], [3.748, 0.893, 3.57], [5.334, 4.182, 1.666], [9.11, 2.169, 7.331], [9.129, 4.708, 3.891], [7.531, 0.166, 5.684], [2.251, 8.73, 9.258], [2.872, 4.028, 0.311], [4.217, 2.435, 5.834], [9.169, 7.482, 4.657], [7.91, 6.652, 6.924], [6.743, 5.462, 4.765], [7.758, 2.703, 1.138], [9.831, 4.774, 6.465], [1.512, 9.135, 4.098], [6.739, 8.685, 3.959], [0.269, 9.45, 0.36], [5.41, 4.625, 6.988], [7.101, 8.931, 7.945], [4.87, 1.915, 0.358], [9.998, 2.642, 9.763], [1.155, 3.124, 7.749], [4.755, 8.545, 9.645], [10.32, 3.026, 2.201], [3.617, 7.681, 7.29], [2.197, 4.914, 2.788], [4.212, 10.258, 7.981], [7.441, 3.239, 5.831], [5.119, 4.195, 9.392], [9.247, 7.444, 1.56], [7.532, 4.045, 8.367], [1.78, 5.76, 7.331]], "Si": [[9.291, 6.499, 0.2], [1.147, 9.738, 5.632], [5.4, 7.231, 10.285], [2.225, 7.148, 6.556], [7.586, 2.736, 7.381], [2.494, 7.881, 3.591], [3.684, 8.798, 8.492], [7.684, 7.437, 8.316], [2.552, 5.033, 4.384], [6.173, 4.959, 8.383], [4.387, 4.579, 0.419], [3.686, 1.013, 5.187], [0.014, 2.052, 8.309], [1.036, 4.432, 6.714]], "Ta": [[9.421, 3.709, 0.789], [6.19, 10.325, 6.996], [8.577, 5.775, 5.311], [2.05, 5.775, 1.146], [6.059, 2.258, 1.76], [0.067, 8.765, 2.017], [0.452, 9.048, 8.748], [5.155, 9.784, 3.567], [5.579, 3.782, 5.212], [8.535, 9.316, 4.545]]}}, "run_times": ["a learned potential's quench at 7 K/ps in LAMMPS, 4 melts to a run, 4 runs (398 to 401 atoms): 4,257 to 4,298 s each on 4 vCPUs (AMD EPYC).", "a learned potential's quench of 6 small cells in LAMMPS (78 atoms): 210 s on 4 vCPUs (AMD EPYC).", "r²SCAN relaxation, 6 runs (78 to 81 atoms): 30 to 137 s each on 16 vCPUs (AMD EPYC).", "r²SCAN single point, 6 runs (78 to 81 atoms): 5 to 10 s each on 16 vCPUs (AMD EPYC, Intel Xeon).", "HSE06 single point, 6 runs (78 to 81 atoms): 12 to 32 s each on 16 vCPUs (AMD EPYC, Intel Xeon)."]}